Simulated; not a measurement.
{"formula": "GdPd2Cd", "space_group": "P6_3/mmc", "property": "magnetic ground state among collinear orders", "method": {"name": "r²SCAN", "program": "dft", "known_error": "On compounds whose moments are Gd's in our tests, it told rightly whether a magnet has a net moment or is an antiferromagnet in 74 of 88, and gave a net moment to 14 of the 68 antiferromagnets. Its competing phases and elements may have used any of our builds. Put on one zero, their energies agreed within 0.13 meV per atom in nine of ten, but about one magnetic run in fifty ended in another state."}, "notes": ["The moments are spins alone, and a site's is that within a sphere whose radius is about 0.4 of its atom's shortest bond.", "The polarisation is averaged over about 0.1 eV.", "r²SCAN can choose the wrong magnetic order in a metal."], "caution": "Some of these results are doubtful; see the notes after them.", "values": {"magnetic_order": "ferromagnetic", "kind_of_order_is_decided_in_this_method": false, "net_moment_μB_per_formula_unit": 7.26, "magnetisation_T": 1.04, "site_moments_μB": {"Gd": 7.09}, "spin_polarisation_at_fermi_level_percent": 5, "list_of_orders": [{"order": "parallel spins", "energy_meV_per_magnetic_atom": 0}, {"order": "spins opposed in 2/3 of the Gd–Gd pairs at 4.59 Å and half at 5.17 Å", "energy_meV_per_magnetic_atom": 0.1}, {"order": "spins opposed in 2/3 of the Gd–Gd pairs at 4.59 Å and 1/3 at 5.17 Å", "energy_meV_per_magnetic_atom": 2.1}, {"order": "spins opposed in 2/3 of the Gd–Gd pairs at 4.59 Å and 2/3 at 5.17 Å", "energy_meV_per_magnetic_atom": 2.2}]}, "structure": {"cell": {"a": 4.595, "c": 8.882}, "sites": [["Gd", "2c", "1/3", "2/3", 0.25], ["Pd", "4f", "1/3", "2/3", 0.5873], ["Cd", "2a", 0, 0, 0]], "relaxed_in": "r²SCAN", "starting_structure": "a guess, made by putting other elements into another crystal's structure, and relaxing or resizing it with learned potentials"}, "ground_state": {"method": "r²SCAN", "program": "dft", "energy_above_hull_meV_per_atom": 0}, "notes_on_the_results": {"notes": ["By their coarse meshes of k-points, the list's energies can be several meV off.", "Learned potentials relaxed some other structures of this formula and put them higher, and DFT didn't calculate them, so one may still be lower.", "The magnetic order is undecided, since the lowest states are too close to rank with confidence. One of them has opposed spins and no net moment, and the values are for another.", "This is the lowest state found from six collinear starts. The list's distances and energies, per Gd, are from rougher runs with fewer k-points, on the structure relaxed from parallel spins. With the full k-points, and relaxed only where that promised a gain, the best other state lies 3.4 meV per Gd higher. The list leaves out further states, from +4.4 up."]}}